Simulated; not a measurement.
{"material": "I4₁md NbP(101) on C2/m BaBiO₃(10-1)", "family": "metals on semiconductors and insulators", "design": {"substrate": "BaBiO3", "film": "NbP", "fit": 1}, "method": "One abrupt interface between two stoichiometric slabs in vacuum, at 0 K, with the film strained to the substrate. Indices are on the axes of each space group's standard setting. Each crystal was relaxed beforehand in r²SCAN+rVV10 in VASP. The learned potential PET-MAD ranked its faces and endings, and with D3 chose the arrangement, and but for magnetic metals and some other magnets set the film's thinning and inner displacements and each slab's far face, which DFT holds as they are. r²SCAN+rVV10 in our DFT code (PAW, 480 eV, dipole correction) relaxed up to 6 Å on each side of the interface, and the same atoms of each slab alone, for up to three pairs of endings. The values are those of the pair with the highest work of separation less the cost of its two cuts, which is the potential's less what the bare slabs gain in DFT. Band edges are those of the unstrained bulk crystals in HSE06, plus any spin–orbit shift from r²SCAN in VASP, lined up by the atoms' potentials in each slab's middle, and followed to the interface along any field there.", "check_against_measurements": {"summary": "The barriers were compared with published measurements on 249 pairs, whatever face was measured and with a pair's two barriers related by its measured gap, and were 0.45 eV off for electrons and 0.53 for holes (root mean square), with the largest misses on wide gaps. Their differences between two substrates under one metal beat predicting none, though for electrons only narrowly without the gaps of over 5 eV, but those between two metals on one substrate didn't: they were 0.44 eV off against 0.38, though 70% of those measured at 0.2 eV or more had the right sign. The works were compared with those of 62 pairs, mostly from liquid drops on ceramics or glass and then raised by 28% (the median by which the solid metals' calculated surface energies exceed their liquids' measured surface tensions), and were 0.76 J/m² too high on average, most of all on nitrides, SiC and diamond, and their differences were worse than predicting none (1.04 against 0.54 J/m²). The dipole is unchecked. Where two metals' barriers were calculated to differ by 0.65 eV or more, the measured difference was typically a third of that, so a ranking of metals is the calculation's, and may not hold in real contacts. The 25 electron barriers that were calculated at 0.6 eV or less, with 1.5 eV or more for holes, were 0.5 eV too low on average. About a fifth of the library was added after this comparison: most of its magnets, ordered alloys and semimetals, every crystal of over 24 atoms, and those with Pr, Nd or a noble gas. Eleven electron barriers with those metals, seven of them Cr's, were then 0.77 eV off, or 0.43 without Cr on BN, which was 2.2 eV too low. Three more were stopped unfinished.", "properties": {"electron barrier": {"bar": "missed, with an error in a change of substrate of 0.63 eV, against a bar of 0.40 and 1.31 for predicting no change", "least_change_taken_as_resolved": "0.65 eV"}, "hole barrier": {"bar": "missed, with an error in a change of substrate of 0.80 eV, against a bar of 0.40 and 1.71 for predicting no change", "least_change_taken_as_resolved": "0.8 eV"}}, "failed": {"a barrier's change between two metals on one substrate": "an error of 0.44 eV, against a bar of 0.40 and 0.38 for predicting no change", "work of separation": "an error in a change of 1.04 J/m², against a bar of 0.45 and 0.54 for predicting no change"}}, "known_limit": "Against measurements of liquid metals on crystals with a gap, this method's works of separation did worse than predicting no change. They are those of ideal, clean faces, and can be many times the measured ones, above all on diamond, SiC and nitrides. Our DFT code often warns that a k-mesh, which is shifted off Γ, lacks the crystal's symmetry. For 107 bulk crystals with that warning, the HSE06 gaps were within 0.1 eV of VASP's. Its effect on the slabs is untested.", "warnings": ["Spin–orbit coupling may close or invert BaBiO₃'s gap, which these edges don't allow for, so they may be out by a few tenths of an eV.", "Nothing tests how far the two crystals would react in time, or whether this interface could be grown. Other faces, endings or oxygen contents can give very different values."], "caution": "Some of these results are doubtful; see the notes after them.", "substrate": {"formula": "BaBiO3", "space_group": "C2/m", "lattice_lengths_A": [10.615, 6.133, 6.196], "face": "(10-1)", "cells_in_the_ending": 1, "outer_planes_before_relaxing": "O₂, O at 1.2 Å, Ba₂Bi₂ at 1.6 Å, O at 2.1 Å (the cut goes through a plane of O₄, and leaves it partly filled, with O₂)", "on_the_relaxed_bare_face": "each element's outermost atom lies at a depth of 0.0 Å for O, 0.8 Å for Bi and 1.0 Å for Ba", "hse06_gap_eV": 0.59, "r2scan_rvv10_gap_without_spin_orbit_coupling_eV": 0.24, "spin_orbit_coupling_included": true, "bare_ionisation_energy_eV": 5.2, "bare_electron_affinity_eV": 4.61}, "film": {"formula": "NbP", "space_group": "I4_1md", "lattice_lengths_A": [3.334, 3.334, 11.399], "face": "(101)", "cells_in_the_ending": 1, "outer_planes_before_relaxing": "P, Nb at 0.5 Å, Nb at 1.3 Å, P at 2.4 Å", "on_the_relaxed_bare_face": "each element's outermost atom lies at a depth of 0.0 Å for P and 0.5 Å for Nb", "note": "The lattice lengths are the unstrained crystal's, and the bare levels the strained film's.", "bare_work_function_eV": 4.54}, "fit": "5 cells of NbP(101) on 2 of BaBiO₃(10-1), with [1-5-1] along [111], in 106.2 Å² and 240 atoms; the film is strained by +3.8% and +3.3% in the plane and −2.5% along its normal", "values": {"electron_barrier_eV": -0.2, "hole_barrier_eV": 0.79, "work_of_separation_J_per_m2": 3.21, "shortest_distance_across_A": 1.61, "interface_dipole_eV": 0.14}, "standard_errors": {"electron_barrier_eV": 0.2, "hole_barrier_eV": 0.2, "interface_dipole_eV": 0.2}, "definitions": {"electron_barrier_eV": "The substrate's conduction edge less the Fermi level.", "hole_barrier_eV": "The Fermi level less the substrate's valence edge.", "work_of_separation_J_per_m2": "The energy to part the interface into two relaxed slabs, with the film still strained.", "shortest_distance_across_A": "The shortest distance between an atom of the substrate and one of the film.", "interface_dipole_eV": "How far joining raises the film's levels against the substrate's, from where a common vacuum level puts them.", "standard_errors": "Rough allowances for tied endings, a field in a slab, charge in r²SCAN's bands or a semimetal's gap on the k-mesh. They aren't statistical, and leave out the method's own error."}, "search": ["the learned potential PET-MAD, with D3's dispersion, relaxed 48 placings of 4 pairs of endings, and has a work of separation of 3.27 J/m² for this one", "BaBiO₃ ends, before relaxing and in one cell of its face, in O₂, O at 1.2 Å, Ba₂Bi₂ at 1.6 Å, O at 2.1 Å (the cut goes through a plane of O₄, and leaves it partly filled, with O₂)", "NbP ends, before relaxing and in one cell of its face, in P, Nb at 0.5 Å, Nb at 1.3 Å, P at 2.4 Å"], "other_endings": ["in the same DFT with BaBiO₃ ending in another arrangement of the same planes, which ranks 0.29 J/m² behind: electron barrier −0.06 eV, hole barrier 0.65 eV, dipole −0.08 eV and work of separation 2.98 J/m², with a bare ionisation energy of 5.27 eV for BaBiO₃ and P–O nearest across (its joined cell's furthest atom, of O, moved 2.65 Å; less sure, for charge in r²SCAN's own bands, a negative barrier, a rearranged joined cell and the start of a reaction or of mixing)", "in the same DFT with NbP ending in P, P at 0.8 Å, Nb at 1.3 Å, Nb at 2.1 Å, which ranks 1.15 J/m² behind: electron barrier 0.22 eV, hole barrier 0.37 eV, dipole +0.59 eV and work of separation 2.23 J/m², with a bare work function of 5.42 eV for NbP and P–O nearest across (its joined cell's furthest atom, of O, moved 1.75 Å; less sure, for charge in r²SCAN's own bands, a rearranged joined cell and the start of a reaction or of mixing)"], "bonding": "shortest distance across 1.61 Å (P–O, the film's atom first); contacts within 1.17 times their covalent radii and 0.7 Å of both atoms' shortest: P–O 0.9 per nm² at 1.61 Å, Nb–O 12.2 per nm² at 1.92–2.37 Å, P–Ba 3.8 per nm² at 3.27–3.50 Å", "structure": {"cell_A": [[6.133, 8.656, 0.0], [-6.133, 8.656, 0.0], [0.0, 0.0, 50.4]], "symbols": "O O O Ba Bi Bi Ba O O O O O O Ba Bi Bi Ba O O O O O O Ba Bi Bi Ba O O O O O O Ba Bi Bi Ba O O O O O O Ba Bi Bi Ba O O O O O O Ba Bi Bi Ba O O O O O O Ba Bi Bi Ba O O O O O O Ba Bi Bi Ba O O O O O O Ba Bi Bi Ba O O O O O O Ba Bi Bi Ba O O O O O O Ba Bi Bi Ba O O O O O O Ba Bi Bi Ba O O O O O O Ba Bi Bi Ba O O O O O O Ba Bi Bi Ba O O O O O O Ba Bi Bi Ba O O O O O O Ba Bi Bi Ba O O O P Nb Nb P P Nb Nb P P Nb Nb P P Nb Nb P P Nb Nb P P Nb Nb P P Nb Nb P P Nb Nb P P Nb Nb P P Nb Nb P P Nb Nb P P Nb Nb P P Nb Nb P P Nb Nb P P Nb Nb P P Nb Nb P P Nb Nb P P Nb Nb P P Nb Nb P P Nb Nb P", "substrate_atoms": 160, "positions_from_the_learned_potential_A": [[-0.76, 13.16, 6.69], [1.49, 8.75, 6.67], [-2.82, 10.89, 7.63], [0.27, 6.61, 7.72], [-2.63, 13.12, 7.51], [-3.0, 8.82, 7.85], [0.28, 2.34, 7.63], [3.29, 6.72, 7.94], [-4.04, 8.94, 9.63], [-1.07, 8.88, 8.68], [1.38, 4.23, 9.28], [-1.74, 13.01, 9.47], [0.04, 6.57, 10.43], [-3.07, 11.12, 10.77], [0.06, 0.12, 10.81], [-0.01, 4.49, 10.78], [3.08, 6.56, 10.79], [-0.08, 11.07, 11.15], [-1.49, 13.43, 12.28], [1.49, 4.77, 12.28], [4.55, 8.41, 12.41], [1.58, 8.41, 12.41], [-3.07, 10.83, 13.44], [-0.0, 6.59, 13.85], [3.07, 4.42, 13.89], [-3.07, 8.75, 13.89], [-0.0, 2.25, 13.93], [3.07, 6.67, 14.34], [-4.55, 9.08, 15.37], [-1.58, 9.08, 15.37], [1.49, 4.06, 15.51], [-1.49, 12.72, 15.51], [0.0, 6.48, 16.54], [-3.07, 10.9, 16.95], [-0.0, 0.07, 16.99], [0.0, 4.4, 16.99], [3.07, 6.56, 17.03], [-0.0, 10.98, 17.44], [-1.49, 13.39, 18.47], [1.49, 4.74, 18.47], [4.55, 8.37, 18.61], [1.58, 8.37, 18.61], [-3.07, 10.79, 19.64], [-0.0, 6.55, 20.05], [3.07, 4.38, 20.09], [-3.07, 8.71, 20.09], [0.0, 2.21, 20.13], [3.07, 6.63, 20.54], [-4.55, 9.05, 21.57], [-1.58, 9.05, 21.57], [1.49, 4.03, 21.7], [-1.49, 12.68, 21.7], [0.0, 6.44, 22.73], [-3.07, 10.86, 23.14], [-0.0, 0.04, 23.19], [-0.0, 4.36, 23.19], [3.07, 6.52, 23.23], [-0.0, 10.94, 23.64], [-1.49, 13.36, 24.67], [1.49, 4.7, 24.67], [4.55, 8.34, 24.8], [1.58, 8.34, 24.8], [-3.23, 10.86, 25.78], [0.01, 6.54, 26.16], [-3.05, 12.98, 26.26], [-3.04, 8.68, 26.3], [0.07, 10.85, 26.25], [2.85, 6.49, 26.83], [-4.32, 8.63, 28.7], [-1.16, 9.17, 27.98], [1.52, 3.78, 27.99], [-1.31, 12.43, 28.03], [0.02, 6.59, 28.92], [-2.97, 10.78, 29.39], [0.02, 17.09, 29.65], [0.12, 4.42, 29.4], [3.07, 6.58, 29.32], [-1.46, 10.85, 31.81], [2.44, 4.38, 30.75], [4.16, 7.49, 32.25], [-0.76, 4.51, 6.69], [-4.64, 8.75, 6.67], [3.31, 10.89, 7.63], [0.27, 15.27, 7.72], [-2.63, 4.47, 7.51], [3.13, 8.82, 7.85], [0.28, 10.99, 7.63], [-2.84, 6.72, 7.94], [2.09, 8.94, 9.63], [5.06, 8.88, 8.68], [1.38, 12.88, 9.28], [-1.74, 4.36, 9.47], [0.04, 15.23, 10.43], [3.07, 11.12, 10.77], [0.06, 8.77, 10.81], [-0.01, 13.14, 10.78], [-3.05, 6.56, 10.79], [-0.08, 2.41, 11.15], [-1.49, 4.77, 12.28], [1.49, 13.43, 12.28], [-1.58, 8.41, 12.41], [-4.55, 8.41, 12.41], [3.07, 10.83, 13.44], [0.0, 15.25, 13.85], [-3.07, 4.42, 13.89], [3.07, 8.75, 13.89], [-0.0, 10.9, 13.93], [-3.07, 6.67, 14.34], [1.58, 9.08, 15.37], [4.55, 9.08, 15.37], [1.49, 12.72, 15.51], [-1.49, 4.06, 15.51], [0.0, 15.13, 16.54], [3.07, 10.9, 16.95], [-0.0, 8.73, 16.99], [-0.0, 13.06, 16.99], [-3.07, 6.56, 17.03], [-0.0, 2.32, 17.44], [-1.49, 4.74, 18.47], [1.49, 13.39, 18.47], [-1.58, 8.37, 18.61], [-4.55, 8.37, 18.61], [3.07, 10.79, 19.64], [-0.0, 15.21, 20.05], [-3.07, 4.38, 20.09], [3.07, 8.71, 20.09], [0.0, 10.87, 20.13], [-3.07, 6.63, 20.54], [1.58, 9.05, 21.57], [4.55, 9.05, 21.57], [1.49, 12.68, 21.7], [-1.49, 4.03, 21.7], [0.0, 15.1, 22.73], [3.07, 10.86, 23.14], [-0.0, 8.69, 23.19], [-0.0, 13.02, 23.19], [-3.07, 6.52, 23.23], [-0.0, 2.28, 23.64], [-1.49, 4.7, 24.67], [1.49, 13.36, 24.67], [-1.58, 8.34, 24.8], [-4.55, 8.34, 24.8], [2.9, 10.85, 25.92], [0.03, 15.2, 26.16], [-3.02, 4.38, 26.25], [3.09, 8.67, 26.3], [0.07, 2.19, 26.25], [-3.01, 6.52, 26.79], [1.86, 8.95, 28.63], [5.03, 9.15, 28.06], [1.72, 12.85, 28.49], [-1.38, 4.07, 27.94], [-0.35, 15.04, 28.89], [3.35, 10.92, 29.32], [0.08, 8.62, 29.57], [-0.02, 13.07, 29.55], [-2.88, 6.43, 29.36], [-0.51, 2.12, 30.75], [-1.76, 4.62, 31.68], [-1.57, 7.47, 31.82], [2.0, 7.45, 43.73], [-0.09, 14.37, 42.56], [2.59, 5.72, 41.95], [4.52, 7.45, 41.52], [1.25, 7.45, 40.57], [-1.14, 14.37, 39.62], [1.72, 5.72, 38.78], [3.59, 7.45, 38.33], [0.28, 7.45, 37.51], [4.05, 5.72, 36.48], [0.78, 5.71, 35.68], [2.63, 7.45, 35.23], [-0.64, 14.28, 34.38], [3.12, 5.89, 33.38], [-0.05, 16.14, 32.76], [1.45, 7.41, 32.1], [2.0, 10.91, 43.73], [-0.09, 0.52, 42.56], [2.59, 9.18, 41.95], [4.52, 10.91, 41.52], [1.25, 10.91, 40.57], [4.99, 9.18, 39.62], [1.72, 9.18, 38.78], [3.59, 10.91, 38.33], [0.28, 10.91, 37.51], [4.06, 9.19, 36.47], [0.81, 9.17, 35.7], [2.67, 10.92, 35.13], [5.49, 9.29, 34.38], [3.04, 9.04, 33.34], [0.07, 2.25, 32.51], [1.72, 10.81, 32.17], [2.0, 14.38, 43.73], [-0.09, 3.98, 42.56], [2.59, 12.65, 41.95], [-1.61, 5.72, 41.52], [1.25, 14.38, 40.57], [-1.14, 3.99, 39.62], [1.72, 12.64, 38.78], [-2.54, 5.72, 38.33], [0.28, 14.37, 37.51], [-2.08, 3.98, 36.48], [0.79, 12.63, 35.68], [-3.49, 5.7, 35.17], [-0.65, 3.98, 34.37], [3.13, 12.72, 33.25], [-0.45, 5.83, 32.61], [1.53, 14.37, 32.13], [-4.13, 9.18, 43.73], [-0.09, 7.45, 42.56], [-3.54, 7.45, 41.95], [-1.61, 9.18, 41.52], [-4.88, 9.18, 40.57], [-1.14, 7.45, 39.62], [-4.42, 7.45, 38.78], [-2.54, 9.18, 38.33], [0.28, 0.53, 37.51], [-2.1, 7.44, 36.52], [0.74, 16.11, 35.66], [-3.49, 9.18, 35.21], [-0.67, 7.46, 34.49], [-2.97, 7.46, 33.4], [-0.3, 9.19, 32.67], [-4.32, 9.18, 32.16], [2.0, 3.99, 43.73], [-0.09, 10.91, 42.56], [-3.54, 10.91, 41.95], [-1.61, 12.64, 41.52], [1.25, 3.99, 40.57], [-1.14, 10.91, 39.62], [-4.42, 10.91, 38.78], [-2.54, 12.64, 38.33], [0.28, 3.99, 37.51], [-2.1, 10.92, 36.52], [0.79, 2.28, 35.71], [2.66, 3.99, 35.18], [-0.62, 10.86, 34.52], [-2.89, 10.9, 33.4], [-0.16, 12.39, 32.67], [1.82, 4.11, 32.22]], "relaxed_positions_A": [[-0.76, 13.16, 6.69], [1.49, 8.75, 6.67], [-2.82, 10.89, 7.63], [0.27, 6.61, 7.72], [-2.63, 13.12, 7.51], [-3.0, 8.82, 7.85], [0.28, 2.34, 7.63], [3.29, 6.72, 7.94], [-4.04, 8.94, 9.63], [-1.07, 8.88, 8.68], [1.38, 4.23, 9.28], [-1.74, 13.01, 9.47], [0.04, 6.57, 10.43], [-3.07, 11.12, 10.77], [0.06, 0.12, 10.81], [-0.01, 4.49, 10.78], [3.08, 6.56, 10.79], [-0.08, 11.07, 11.15], [-1.49, 13.43, 12.28], [1.49, 4.77, 12.28], [4.55, 8.41, 12.41], [1.58, 8.41, 12.41], [-3.07, 10.83, 13.44], [0.0, 6.59, 13.85], [3.07, 4.42, 13.89], [-3.07, 8.75, 13.89], [0.0, 2.25, 13.93], [3.07, 6.67, 14.34], [-4.55, 9.08, 15.37], [-1.58, 9.08, 15.37], [1.49, 4.06, 15.51], [-1.49, 12.72, 15.51], [0.0, 6.48, 16.54], [-3.07, 10.9, 16.95], [0.0, 0.07, 16.99], [0.0, 4.4, 16.99], [3.07, 6.56, 17.03], [0.0, 10.98, 17.44], [-1.49, 13.39, 18.47], [1.49, 4.74, 18.47], [4.55, 8.37, 18.61], [1.58, 8.37, 18.61], [-3.07, 10.79, 19.64], [0.0, 6.55, 20.05], [3.07, 4.38, 20.09], [-3.07, 8.71, 20.09], [0.0, 2.21, 20.13], [3.07, 6.63, 20.54], [-4.55, 9.05, 21.57], [-1.58, 9.05, 21.57], [1.49, 4.03, 21.7], [-1.49, 12.68, 21.7], [0.0, 6.44, 22.73], [-3.07, 10.86, 23.14], [0.0, 0.04, 23.19], [0.0, 4.36, 23.19], [3.07, 6.52, 23.23], [0.0, 10.94, 23.64], [-1.49, 13.36, 24.67], [1.49, 4.7, 24.67], [4.55, 8.34, 24.8], [1.58, 8.34, 24.8], [-3.25, 10.87, 25.72], [0.02, 6.54, 26.17], [-3.05, 12.97, 26.26], [-3.04, 8.7, 26.3], [0.09, 10.85, 26.25], [2.8, 6.49, 26.82], [-4.37, 8.65, 28.7], [-1.12, 9.19, 28.03], [1.53, 3.78, 27.99], [-1.3, 12.43, 28.0], [0.04, 6.6, 28.9], [-2.97, 10.76, 29.38], [-0.02, 17.13, 29.67], [0.12, 4.42, 29.38], [3.07, 6.56, 29.28], [-1.43, 10.79, 31.81], [2.39, 4.35, 30.73], [4.25, 7.42, 32.5], [-0.76, 4.51, 6.69], [-4.64, 8.75, 6.67], [3.31, 10.89, 7.63], [0.27, 15.27, 7.72], [-2.63, 4.47, 7.51], [3.13, 8.82, 7.85], [0.28, 10.99, 7.63], [-2.84, 6.72, 7.94], [2.09, 8.94, 9.63], [5.06, 8.88, 8.68], [1.38, 12.88, 9.28], [-1.74, 4.36, 9.47], [0.04, 15.23, 10.43], [3.07, 11.12, 10.77], [0.06, 8.77, 10.81], [-0.01, 13.14, 10.78], [-3.05, 6.56, 10.79], [-0.08, 2.41, 11.15], [-1.49, 4.77, 12.28], [1.49, 13.43, 12.28], [-1.58, 8.41, 12.41], [-4.55, 8.41, 12.41], [3.07, 10.83, 13.44], [0.0, 15.25, 13.85], [-3.07, 4.42, 13.89], [3.07, 8.75, 13.89], [0.0, 10.9, 13.93], [-3.07, 6.67, 14.34], [1.58, 9.08, 15.37], [4.55, 9.08, 15.37], [1.49, 12.72, 15.51], [-1.49, 4.06, 15.51], [0.0, 15.13, 16.54], [3.07, 10.9, 16.95], [0.0, 8.73, 16.99], [0.0, 13.06, 16.99], [-3.07, 6.56, 17.03], [0.0, 2.32, 17.44], [-1.49, 4.74, 18.47], [1.49, 13.39, 18.47], [-1.58, 8.37, 18.61], [-4.55, 8.37, 18.61], [3.07, 10.79, 19.64], [0.0, 15.21, 20.05], [-3.07, 4.38, 20.09], [3.07, 8.71, 20.09], [0.0, 10.87, 20.13], [-3.07, 6.63, 20.54], [1.58, 9.05, 21.57], [4.55, 9.05, 21.57], [1.49, 12.68, 21.7], [-1.49, 4.03, 21.7], [0.0, 15.1, 22.73], [3.07, 10.86, 23.14], [0.0, 8.69, 23.19], [0.0, 13.02, 23.19], [-3.07, 6.52, 23.23], [0.0, 2.28, 23.64], [-1.49, 4.7, 24.67], [1.49, 13.36, 24.67], [-1.58, 8.34, 24.8], [-4.55, 8.34, 24.8], [2.92, 10.86, 25.84], [0.02, 15.21, 26.17], [-3.02, 4.38, 26.25], [3.09, 8.68, 26.3], [0.07, 2.19, 26.25], [-2.96, 6.53, 26.78], [1.87, 8.95, 28.69], [5.02, 9.16, 28.04], [1.7, 12.85, 28.46], [-1.37, 4.06, 27.92], [-0.33, 15.03, 28.88], [3.37, 10.93, 29.33], [0.09, 8.6, 29.6], [-0.03, 13.07, 29.54], [-2.92, 6.48, 29.32], [-0.31, 2.14, 30.6], [-1.53, 4.22, 31.81], [-1.56, 7.29, 31.83], [2.02, 7.41, 43.79], [-0.07, 14.33, 42.61], [2.61, 5.68, 42.0], [4.54, 7.41, 41.58], [1.27, 7.41, 40.63], [-1.12, 14.33, 39.68], [1.74, 5.68, 38.84], [3.61, 7.41, 38.39], [0.3, 7.41, 37.56], [4.09, 5.67, 36.52], [0.82, 5.69, 35.75], [2.65, 7.42, 35.32], [-0.6, 14.18, 34.41], [3.12, 5.84, 33.45], [0.1, 16.05, 32.75], [1.51, 7.38, 32.16], [2.02, 10.87, 43.79], [-0.07, 0.48, 42.61], [2.61, 9.14, 42.0], [4.54, 10.87, 41.58], [1.27, 10.87, 40.63], [5.01, 9.14, 39.68], [1.74, 9.14, 38.84], [3.61, 10.87, 38.39], [0.3, 10.87, 37.56], [4.1, 9.14, 36.5], [0.82, 9.13, 35.75], [2.68, 10.87, 35.23], [5.53, 9.31, 34.36], [3.04, 9.04, 33.4], [-0.15, 2.49, 32.48], [1.74, 10.73, 32.17], [2.02, 14.33, 43.79], [-0.07, 3.94, 42.61], [2.61, 12.6, 42.0], [-1.59, 5.67, 41.58], [1.27, 14.33, 40.63], [-1.12, 3.94, 39.68], [1.74, 12.6, 38.84], [-2.53, 5.67, 38.39], [0.3, 14.33, 37.56], [-2.07, 3.95, 36.55], [0.8, 12.57, 35.75], [-3.48, 5.65, 35.22], [-0.61, 3.99, 34.51], [3.2, 12.57, 33.37], [-0.35, 5.71, 32.67], [1.65, 14.23, 32.12], [-4.11, 9.14, 43.79], [-0.07, 7.4, 42.61], [-3.52, 7.41, 42.0], [-1.59, 9.14, 41.58], [-4.86, 9.14, 40.63], [-1.12, 7.41, 39.68], [-4.4, 7.41, 38.84], [-2.53, 9.14, 38.39], [0.3, 0.48, 37.56], [-2.08, 7.4, 36.56], [0.74, 16.06, 35.68], [-3.48, 9.14, 35.24], [-0.62, 7.42, 34.54], [-2.91, 7.39, 33.43], [-0.31, 9.13, 32.67], [-4.32, 9.13, 32.18], [2.02, 3.95, 43.79], [-0.07, 10.87, 42.61], [-3.52, 10.87, 42.0], [-1.59, 12.6, 41.58], [1.27, 3.95, 40.63], [-1.12, 10.87, 39.68], [-4.4, 10.87, 38.84], [-2.53, 12.6, 38.39], [0.3, 3.94, 37.56], [-2.08, 10.87, 36.56], [0.8, 2.24, 35.74], [2.69, 3.95, 35.23], [-0.6, 10.82, 34.55], [-2.88, 10.86, 33.41], [-0.15, 12.31, 32.64], [1.87, 4.07, 32.24]], "largest_force_eV_per_A": 0.04}, "notes_on_the_results": {"warnings": ["BaBiO₃'s bare levels, and so the dipole, are those of its partly filled plane, and may be far from a real surface's. So may the line-up, where the crystals hardly bond.", "The Fermi level has reached r²SCAN's own conduction band, whose carriers hold it back, so the barriers are less sure. The edges are read just behind the relaxed atoms.", "A negative barrier's size isn't reliable, since the edges were corrected after the charge had settled, and the k-mesh misses the band's extremum. It means that there is little or no barrier, and that the other is about the gap.", "The joined cell has rearranged, moving an atom of O in BaBiO₃ by 3.3 Å, and another search could end elsewhere.", "The crystals have begun to react or mix, and the values include that. These atoms have lost at least half of their shortest bonds to their own crystal, and are bonded to the other: 4 O of BaBiO₃ (from Bi to Nb)."]}, "run_times": ["structure search with the learned potential PET-MAD and D3 (240 atoms): 1,032 s on 16 vCPUs (AMD EPYC).", "r²SCAN+rVV10 potentials and edges of a bulk crystal in our DFT code (10 atoms): 6 s on 16 vCPUs (Intel Xeon).", "HSE06 band edges of a bulk crystal in our DFT code (10 atoms): 16 s on 16 vCPUs (AMD EPYC).", "r²SCAN+rVV10 relaxation of a slab in our DFT code, 7 runs (80 to 240 atoms): 79 to 2,456 s each on 16 vCPUs (AMD EPYC, Intel Xeon).", "r²SCAN+rVV10 single point of a slab in our DFT code, 5 runs (160 to 240 atoms): 176 to 842 s each on 60 vCPUs (AMD EPYC, Intel Xeon).", "r²SCAN+rVV10 single point of a slab in our DFT code, 2 runs (80 atoms): 53 to 90 s each on 16 vCPUs (Intel Xeon)."]}